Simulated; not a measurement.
{"material": "amorphous As₂₉Ge₇Te₆₄", "family": "chalcogenide glasses", "design": {"Ge": 7, "As": 29, "Sb": 0, "Si": 0, "Ga": 0, "chalcogens": {"Te": 100}}, "nominal_atomic_percent": {"As": 29, "Ge": 7, "Te": 64.0}, "method": "One small cell of this glass, which a learned potential quenched from the melt. r²SCAN-D3 in the DFT code relaxed the atoms without spin, in a cell whose volume the potential had set, and HSE06 was run on the result. A gap lies between a cell's highest filled and lowest empty levels at Γ. The gap without tail states leaves about four orbitals per hundred atoms out of each band. The formation energy is from the elements' crystals, with no correction. The quench is many orders of magnitude faster than any real melt's, and the glass has no hydrogen or pores, so a deposited film may be denser or lighter. This composition may crystallise or unmix when it is really melted. In tests r²SCAN-D3 lowered the potential's resting cells by 20 to 75 meV/atom, so the potential's structures are approximate.", "check_against_measurements": "None of these values has been checked against measurements.", "atoms_in_the_cell": {"As": 24, "Ge": 6, "Te": 53}, "shows_crystalline_order": false, "formation_energy_ev_per_atom": 0.097, "r2scan_gap_ev": 0.151, "r2scan_gap_without_tail_states_ev": 0.95, "hse06_gap_ev": 0.308, "hse06_gap_without_tail_states_ev": 1.275, "relaxation": {"converged": true, "steps": 21, "energy_change_ev": -2.313, "largest_force_left_ev_per_angstrom": 0.056}, "structure_from_the_learned_potential": {"cubic_cell_side_angstrom": 14.055, "positions_angstrom": {"As": [[3.846, 7.639, 8.822], [12.733, 9.631, 9.684], [8.586, 2.357, 14.028], [1.456, 0.983, 0.373], [5.405, 8.084, 6.926], [4.216, 9.646, 10.314], [7.363, 8.875, 8.276], [13.6, 10.303, 11.942], [13.319, 7.119, 13.125], [11.769, 3.439, 6.82], [11.524, 13.848, 11.217], [1.257, 4.215, 8.625], [10.027, 4.985, 5.879], [7.142, 4.375, 0.336], [9.279, 8.641, 2.254], [2.723, 13.602, 10.908], [10.714, 8.597, 10.733], [6.071, 10.838, 9.112], [0.902, 1.166, 3.206], [3.226, 13.486, 1.094], [11.842, 6.405, 11.265], [1.841, 8.653, 7.741], [13.762, 12.759, 11.568], [2.288, 5.754, 0.838]], "Ge": [[4.715, 2.172, 8.787], [11.972, 1.855, 4.921], [13.932, 13.157, 14.001], [9.658, 13.171, 6.195], [6.8, 5.264, 9.346], [5.051, 1.126, 1.238]], "Te": [[11.765, 6.135, 0.961], [11.979, 1.815, 12.927], [3.53, 12.093, 12.939], [0.26, 7.517, 9.554], [2.571, 7.301, 4.501], [8.115, 1.815, 11.482], [7.643, 11.31, 11.194], [9.703, 0.804, 4.226], [6.225, 10.214, 13.858], [8.782, 10.747, 5.557], [4.21, 9.04, 1.369], [7.371, 7.263, 3.528], [5.057, 1.661, 3.777], [11.627, 8.458, 6.614], [14.008, 4.723, 6.383], [13.784, 10.06, 5.199], [8.11, 8.18, 13.971], [11.602, 13.888, 0.815], [2.343, 1.932, 7.746], [2.59, 10.917, 4.424], [10.178, 6.371, 8.149], [4.696, 3.405, 0.06], [7.313, 0.095, 0.563], [0.594, 6.92, 2.541], [3.1, 13.144, 6.061], [12.429, 10.904, 2.931], [12.009, 12.492, 7.302], [2.717, 3.128, 3.7], [5.383, 10.854, 3.69], [11.212, 9.943, 12.961], [8.557, 11.13, 2.799], [11.483, 6.678, 4.477], [10.014, 5.425, 12.962], [0.708, 4.892, 12.94], [13.094, 2.957, 2.866], [2.256, 10.9, 9.079], [7.082, 7.558, 10.553], [2.211, 1.886, 12.005], [9.879, 11.653, 9.472], [4.514, 5.635, 3.589], [8.061, 4.637, 2.817], [8.255, 0.003, 8.23], [12.489, 0.95, 9.014], [6.732, 2.188, 7.092], [5.2, 14.052, 10.142], [13.291, 3.452, 10.247], [4.684, 4.19, 10.422], [3.057, 7.686, 13.275], [6.214, 5.545, 6.798], [5.854, 12.446, 5.982], [9.065, 3.967, 9.862], [0.541, 10.957, 1.197], [13.818, 0.087, 5.511]]}}, "structure_relaxed_by_dft": {"cubic_cell_side_angstrom": 14.055, "positions_angstrom": {"As": [[3.81, 7.654, 8.857], [12.884, 9.66, 9.87], [8.565, 2.607, 13.874], [1.492, 1.03, 0.512], [5.329, 8.123, 6.948], [4.112, 9.671, 10.271], [7.272, 8.794, 8.325], [13.659, 10.348, 12.135], [12.759, 6.89, 13.451], [11.902, 3.49, 6.856], [11.606, 13.739, 11.351], [1.161, 3.991, 8.91], [10.253, 5.086, 5.864], [7.013, 4.499, 0.447], [9.806, 8.061, 1.77], [2.583, 13.541, 10.928], [10.772, 8.722, 10.84], [6.033, 10.783, 9.142], [1.169, 1.454, 3.372], [3.324, 13.531, 1.041], [11.802, 6.478, 11.145], [1.732, 8.611, 7.799], [13.847, 12.767, 11.798], [2.136, 5.691, 1.048]], "Ge": [[4.548, 1.91, 8.836], [12.104, 2.077, 4.872], [13.945, 13.17, 0.191], [9.629, 13.423, 6.185], [6.634, 5.114, 9.107], [5.086, 1.211, 1.083]], "Te": [[10.866, 5.753, 0.932], [11.924, 1.632, 13.09], [3.318, 11.972, 13.007], [0.473, 7.583, 9.87], [2.282, 7.65, 4.415], [7.825, 1.949, 11.461], [7.657, 11.443, 11.167], [9.686, 1.136, 4.281], [6.547, 10.188, 13.546], [9.174, 10.857, 5.564], [4.624, 8.666, 1.407], [7.983, 7.12, 3.438], [5.179, 1.513, 3.689], [12.096, 8.533, 6.622], [0.118, 4.701, 6.588], [13.996, 10.123, 5.294], [8.336, 8.057, 13.557], [11.598, 13.807, 1.077], [1.986, 1.498, 8.282], [2.409, 11.937, 3.862], [10.002, 6.458, 8.042], [4.66, 3.519, 0.008], [7.501, 0.334, 0.693], [0.518, 7.385, 2.211], [3.472, 12.964, 6.161], [12.423, 10.82, 3.008], [11.868, 12.718, 7.368], [3.035, 3.122, 4.273], [5.666, 11.276, 3.239], [11.217, 9.974, 13.11], [8.501, 11.026, 2.874], [11.904, 6.693, 4.546], [9.735, 5.103, 12.054], [0.394, 4.869, 13.241], [13.331, 3.199, 2.836], [2.179, 10.949, 8.895], [6.749, 7.36, 10.464], [2.002, 1.751, 12.108], [9.91, 11.436, 9.018], [4.447, 6.474, 3.28], [7.847, 4.407, 2.959], [8.162, 0.016, 8.279], [12.281, 1.062, 9.184], [6.464, 2.096, 7.051], [5.134, 13.907, 10.32], [13.028, 3.636, 10.293], [4.557, 4.083, 10.24], [3.523, 7.149, 13.391], [6.07, 5.591, 6.6], [6.001, 11.727, 6.033], [9.011, 3.854, 9.587], [0.525, 10.817, 1.273], [13.764, 0.123, 5.215]]}}, "run_times": ["a learned potential's quench at 0.5 K/ps in LAMMPS, 4 melts to a run, 4 runs (400 atoms): 7,585 to 7,648 s each on 4 vCPUs (AMD EPYC).", "a learned potential's quench of 6 small cells in LAMMPS (83 atoms): 212 s on 4 vCPUs (AMD EPYC).", "r²SCAN-D3 relaxation, 6 runs (81 to 83 atoms): 149 to 409 s each on 16 vCPUs (AMD EPYC, Intel Xeon).", "r²SCAN-D3 single point, 6 runs (81 to 83 atoms): 20 to 64 s each on 16 vCPUs (AMD EPYC, Intel Xeon).", "HSE06 single point, 6 runs (81 to 83 atoms): 241 to 657 s each on 16 vCPUs (AMD EPYC, Intel Xeon)."]}